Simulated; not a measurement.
{"formula": "BeAs2", "space_group": "C2/c", "property": "Seebeck coefficient against doping and temperature", "of": {"carriers": "holes"}, "method": {"name": "Boltzmann equation at a constant relaxation time, on r²SCAN's bands with spin–orbit coupling", "program": "The DFT code and BoltzTraP2 26.3.1", "known_error": "In our tests on 18 doped crystals with gaps under 1 eV in r²SCAN, it missed 76 measured coefficients by 24 μV/K in the median, and nine in ten by under 100."}, "notes": ["BoltzTraP2 interpolated the bands from 464 k-points that symmetry leaves distinct, and misses further points near the edges by about 3 meV.", "The undoped values hang on the gap, and the coefficient above all on the assumption that electrons and holes have the same relaxation time. At 300 K they hold only for a perfect crystal, since a real one's defects can outnumber so few carriers. At 300 K the coefficient can be tens of μV/K off, since the sums count no state over 18 kT from the Fermi level.", "Each mass is that of one parabolic band with as many holes and the same conductivity or Seebeck coefficient. Those are of the holes alone, and count the undoped crystal's own among them.", "The values without an axis are for grains of all orientations side by side. In so low a symmetry the axes are the conductivity's principal ones, which are found anew at each doping and temperature.", "While one sign of carrier conducts, the coefficient depends on how the relaxation time changes with energy, and not on its length. The second set of values has scattering in proportion to the density of states, which in doped crystals missed measurements by more, nearly always falling short, and sometimes had the wrong sign.", "Doping only moves the Fermi level in the static crystal's bands, which is crude at 10²¹ per cm³. Phonon drag and polarons are left out, and whether the crystal can be so doped or so heated isn't calculated."], "caution": "Some of these results are doubtful; see the notes after them.", "values": {"net_doping_per_cm3": [1e+18, 1e+19, 1e+20, 1e+21], "seebeck_coefficient_microvolt_per_K": {"300 K": [345, 185, 87, 35], "600 K": [457, 314, 165, 67], "900 K": [98, 339, 225, 93]}, "seebeck_coefficient_with_scattering_by_density_of_states_microvolt_per_K": {"300 K": [239, 83, 29, 16], "600 K": [360, 186, 66, 30], "900 K": [253, 248, 111, 42]}, "seebeck_coefficient_by_axis_microvolt_per_K": {"best conducting": {"300 K": [341, 182, 87, 34], "600 K": [447, 311, 162, 64], "900 K": [40, 324, 221, 91]}, "second": {"300 K": [341, 183, 88, 35], "600 K": [467, 314, 165, 66], "900 K": [148, 348, 224, 93]}, "third": {"300 K": [355, 190, 85, 38], "600 K": [459, 317, 167, 70], "900 K": [120, 346, 230, 96]}}, "conductivity_over_relaxation_time_1e18_per_ohm_m_s": {"300 K": [0.097, 0.87, 7.2, 58], "600 K": [0.084, 0.77, 6.9, 57], "900 K": [0.36, 0.78, 6.5, 55]}, "conductivity_over_relaxation_time_by_axis_1e18_per_ohm_m_s": {"best conducting": {"300 K": [0.11, 0.97, 8.0, 61], "600 K": [0.094, 0.84, 7.5, 59], "900 K": [0.42, 0.85, 7.1, 57]}, "second": {"300 K": [0.1, 0.91, 7.6, 60], "600 K": [0.088, 0.8, 7.3, 59], "900 K": [0.35, 0.81, 6.8, 57]}, "third": {"300 K": [0.078, 0.73, 6.1, 54], "600 K": [0.071, 0.65, 5.9, 53], "900 K": [0.31, 0.67, 5.7, 51]}}, "undoped_seebeck_coefficient_microvolt_per_K": {"300 K": 116, "600 K": 27, "900 K": 20}, "undoped_seebeck_coefficient_with_scattering_by_density_of_states_microvolt_per_K": {"300 K": 813, "600 K": 374, "900 K": 232}, "undoped_seebeck_coefficient_by_axis_microvolt_per_K": {"best conducting": {"300 K": 23, "600 K": -39, "900 K": -42}, "second": {"300 K": 343, "600 K": 122, "900 K": 73}, "third": {"300 K": 6, "600 K": 18, "900 K": 45}}, "undoped_conductivity_over_relaxation_time_1e18_per_ohm_m_s": {"300 K": 4.5e-05, "600 K": 0.029, "900 K": 0.35}, "undoped_conductivity_over_relaxation_time_by_axis_1e18_per_ohm_m_s": {"best conducting": {"300 K": 5.5e-05, "600 K": 0.035, "900 K": 0.41}, "second": {"300 K": 4.1e-05, "600 K": 0.027, "900 K": 0.33}, "third": {"300 K": 3.9e-05, "600 K": 0.025, "900 K": 0.3}}, "undoped_carriers_of_each_sign_per_cm3": {"300 K": 270000000000000.0, "600 K": 2.1e+17, "900 K": 2.8e+18}, "fermi_level_below_the_valence_band_top_eV": {"300 K": [-0.03, 0.05, 0.17, 0.44], "600 K": [-0.14, -0.02, 0.14, 0.43], "900 K": [-0.2, -0.1, 0.1, 0.42]}, "conductivity_mass_in_electron_masses": {"300 K": [0.29, 0.32, 0.39, 0.48], "600 K": [0.36, 0.37, 0.41, 0.49], "900 K": [0.41, 0.41, 0.43, 0.51]}, "seebeck_mass_in_electron_masses": {"300 K": [0.31, 0.39, 0.66, 1.2], "600 K": [0.54, 0.57, 0.75, 1.1], "900 K": [0.73, 0.75, 0.86, 1.1]}, "highest_power_factor_over_relaxation_time_1e10_W_per_m_K2_s": {"300 K": 8.3, "600 K": 28, "900 K": 51}, "doping_at_that_power_factor_per_cm3": {"300 K": 5e+20, "600 K": 6e+20, "900 K": 6e+20}, "seebeck_coefficient_at_that_power_factor_microvolt_per_K": {"300 K": 50, "600 K": 89, "900 K": 118}, "with_a_coefficient_of_at_least_100_microvolt_per_K": {"highest_power_factor_over_relaxation_time_1e10_W_per_m_K2_s": {"300 K": 5.1, "600 K": 27}, "doping_at_that_power_factor_per_cm3": {"300 K": 7e+19, "600 K": 4e+20}, "seebeck_coefficient_at_that_power_factor_microvolt_per_K": {"300 K": 100, "600 K": 101}}, "gap_of_these_bands_eV": 0.55}, "structure": {"cell": {"a": 10.694, "b": 10.692, "c": 8.369, "beta": 108.61}, "sites": [["Be", "8f", 0.0826, 0.1862, 0.0755], ["Be", "8f", 0.17, 0.4389, 0.4242], ["As", "4e", 0, 0.0746, 0.25], ["As", "4e", 0, 0.5503, 0.25], ["As", "8f", 0.0798, 0.3125, 0.5705], ["As", "8f", 0.1691, 0.0627, 0.9273], ["As", "8f", 0.2381, 0.3122, 0.2504]], "relaxed_in": "r²SCAN", "starting_structure": "a guess, made by putting other elements into another crystal's structure, and relaxing or resizing it with learned potentials"}, "ground_state": {"method": "r²SCAN", "program": "dft", "energy_above_hull_meV_per_atom": 0, "magnetic_order": "none"}, "notes_on_the_results": {"notes": ["The undoped crystal's own electrons and holes change the coefficient by 10 μV/K or more up to 10¹⁸ per cm³ at 600 K and up to 10¹⁹ at 900 K, and the second set's often at heavier doping and lower temperature too. Those values hang on the gap, and on giving electrons and holes the same relaxation time. r²SCAN usually makes a gap too narrow. HSE06 gives these bands a gap of 0.92 eV.", "The bands have a gap of 0.55 eV, against a gap of 0.63 eV without spin–orbit coupling.", "Within 0.3 eV of their top, the valence bands have maxima at Γ (one valley) and at Γ (one valley, 0.14 eV lower).", "The highest power factor is sought among the dopings of 10¹⁷ to 10²¹ per cm³ that give the coefficient the carriers' own sign, and leave the Fermi level within 0.5 eV of the gap. At 300 and 600 K its coefficient is under 100 μV/K in size, so the carriers' own conduction of heat would leave a poor thermoelectric.", "The remaining notes are on the crystal's structure and ground state.", "At its size, the gap in r²SCAN is typically 20 to 40% too narrow, by our tests, and can be under half the real one."]}, "run_times": {"this_property": ["r²SCAN+SOC single point with band energies, 6 runs (24 atoms, 45 k-points): from 30 s (bands at 18 k-points) to 2.2 min (bands at 132 k-points) on 16 vCPUs (AMD EPYC), summing to 8.3 min.", "BoltzTraP2, band interpolation and Boltzmann transport (24 atoms, 11 bands, 464 irreducible k-points): 13 s on 4 vCPUs (Intel Xeon).", "BoltzTraP2, band interpolation and search for valleys (24 atoms, 11 bands, 464 irreducible k-points): 11 s on 4 vCPUs (Intel Xeon).", "Together these used 2.2 vCPU-hours."]}}